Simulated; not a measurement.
{"material": "F-43m YNiSb(100) on P6₃mc BeO(11-20)", "family": "junctions of semiconductors and insulators", "design": {"substrate": "BeO", "film": "YNiSb", "fit": 1}, "method": "One abrupt interface between two stoichiometric slabs in vacuum, at 0 K, with the film strained to the substrate. Indices are on the axes of each space group's standard setting. Each crystal was relaxed beforehand in r²SCAN+rVV10 in VASP. The learned potential PET-MAD ranked its faces and endings, and with D3 chose the arrangement, and but for magnetic metals and some other magnets set the film's thinning and inner displacements and each slab's far face, which DFT holds as they are. r²SCAN+rVV10 in our DFT code (PAW, 480 eV, dipole correction) relaxed up to 6 Å on each side of the interface, and the same atoms of each slab alone, for up to three pairs of endings. The values are those of the pair with the highest work of separation less the cost of its two cuts, which is the potential's less what the bare slabs gain in DFT. Band edges are those of the unstrained bulk crystals in HSE06, plus any spin–orbit shift from r²SCAN in VASP, lined up by the atoms' potentials in each slab's middle, and followed to the interface along any field there.", "check_against_measurements": {"summary": "The valence offsets were compared with published measurements on 103 pairs, whatever face was measured, and the conduction offsets on 40, many of them derived from measured gaps. They were 0.91 and 0.93 eV off (root mean square). Half of the valence offsets were within 0.38 eV, but 19 missed by over 1 eV, and the worst by 3.9 eV. Sorted afterwards, those with a face that is said to be made neutral by a partly filled plane, or with a warning of a field, did no better than predicting no change, and those with a gap of over 6 eV were about 1.2 eV off. The work and the dipole are unchecked. About a fifth of the library was added after this comparison: most of its magnets, ordered alloys and semimetals, every crystal of over 24 atoms, and those with Pr, Nd or a noble gas.", "properties": {"valence offset": {"bar": "missed, with a mean error in a change of 0.92 eV, against a bar of 0.35 and 1.76 for predicting no change", "least_change_taken_as_resolved": "0.95 eV"}, "conduction offset": {"bar": "missed, with a mean error in a change of 0.70 eV, against a bar of 0.35 and 1.42 for predicting no change", "least_change_taken_as_resolved": "0.95 eV"}}}, "known_limit": "Our DFT code often warns that a k-mesh, which is shifted off Γ, lacks the crystal's symmetry. For 107 bulk crystals with that warning, the HSE06 gaps were within 0.1 eV of VASP's. Its effect on the slabs is untested.", "warnings": ["Nothing tests how far the two crystals would react in time, or whether this interface could be grown. Other faces, endings or oxygen contents can give very different values."], "caution": "Some of these results are doubtful; see the notes after them.", "substrate": {"formula": "BeO", "space_group": "P6_3mc", "lattice_lengths_A": [2.689, 2.689, 4.366], "face": "(11-20)", "cells_in_the_ending": 1, "outer_planes_before_relaxing": "Be₂O₂, Be₂O₂ at 1.3 Å, Be₂O₂ at 2.7 Å", "on_the_relaxed_bare_face": "each element's outermost atom lies at a depth of 0.0 Å for O and 0.2 Å for Be", "hse06_gap_eV": 9.59, "r2scan_rvv10_gap_without_spin_orbit_coupling_eV": 8.51, "spin_orbit_coupling_included": false, "bare_ionisation_energy_eV": 8.56, "bare_electron_affinity_eV": -1.03}, "film": {"formula": "YNiSb", "space_group": "F-43m", "lattice_lengths_A": [6.312, 6.312, 6.312], "face": "(100)", "cells_in_the_ending": 2, "outer_planes_before_relaxing": "Ni, Y₂Sb₂ at 1.6 Å", "on_the_relaxed_bare_face": "each element's outermost atom lies at a depth of 0.0 Å for Ni, 1.0 Å for Sb and 1.1 Å for Y", "note": "The lattice lengths are the unstrained crystal's, and the bare levels the strained film's.", "hse06_gap_eV": 0.4, "r2scan_rvv10_gap_without_spin_orbit_coupling_eV": 0.4, "spin_orbit_coupling_included": true, "bare_ionisation_energy_eV": 3.91, "bare_electron_affinity_eV": 3.51}, "fit": "2 cells of YNiSb(100) on 2 of BeO(11-20), with [001] along [1-101], in 40.7 Å² and 138 atoms; the film is strained by +4.3% and −2.2% in the plane and −0.2% along its normal", "values": {"valence_offset_eV": 5.26, "conduction_offset_eV": -3.94, "work_of_separation_J_per_m2": 0.62, "shortest_distance_across_A": 2.0, "interface_dipole_eV": 0.6, "alignment": "straddling (type I), with the lower conduction edge in YNiSb and the higher valence edge in YNiSb"}, "standard_errors": {}, "definitions": {"valence_offset_eV": "The film's valence edge less the substrate's.", "conduction_offset_eV": "The film's conduction edge less the substrate's.", "work_of_separation_J_per_m2": "The energy to part the interface into two relaxed slabs, with the film still strained.", "shortest_distance_across_A": "The shortest distance between an atom of the substrate and one of the film.", "interface_dipole_eV": "How far joining raises the film's levels against the substrate's, from where a common vacuum level puts them."}, "search": ["the learned potential PET-MAD, with D3's dispersion, relaxed 32 placings, and has a work of separation of 0.89 J/m² for this one", "BeO ends, before relaxing and in one cell of its face, in Be₂O₂, Be₂O₂ at 1.3 Å, Be₂O₂ at 2.7 Å", "YNiSb(100) is made neutral by a partly filled outer plane, and ends, before relaxing and in 2 cells of its face, in Ni, Y₂Sb₂ at 1.6 Å"], "other_endings": [], "bonding": "shortest distance across 2.00 Å (Ni–O, the film's atom first); contacts within 1.17 times their covalent radii and 0.7 Å of both atoms' shortest: Ni–O 2.5 per nm² at 2.00 Å, Ni–Be 2.5 per nm² at 2.28 Å", "structure": {"cell_A": [[4.366, 4.657, 0.0], [-4.366, 4.657, 0.0], [0.0, 0.0, 51.2]], "symbols": "Be Be O O Be Be O O Be Be O O Be Be O O Be Be O O Be Be O O Be Be O O Be Be O O Be Be O O Be Be O O Be Be O O Be Be O O Be Be O O Be Be O O Be Be O O Be Be O O Be Be O O Be Be O O Be Be O O Be Be O O Be Be O O Be Be O O Be Be O O Be Be O O Ni Y Sb Y Sb Ni Ni Y Sb Y Sb Ni Ni Y Sb Y Sb Ni Ni Y Sb Y Sb Ni Ni Y Sb Y Sb Ni Ni Y Sb Y Sb Ni Ni Y Sb Y Sb Ni", "substrate_atoms": 96, "positions_from_the_learned_potential_A": [[-0.11, 5.27, 6.91], [2.07, 4.05, 6.91], [-1.61, 5.41, 6.73], [0.57, 3.9, 6.73], [0.0, 7.75, 7.99], [-2.18, 6.23, 8.0], [2.72, 3.11, 8.03], [0.54, 1.55, 8.03], [-0.0, 5.43, 9.4], [2.18, 3.89, 9.4], [-1.65, 5.44, 9.38], [0.53, 3.88, 9.38], [-0.0, 7.76, 10.72], [-2.18, 6.21, 10.72], [2.72, 3.1, 10.72], [0.53, 1.55, 10.72], [-0.0, 5.43, 12.07], [2.18, 3.88, 12.07], [-1.65, 5.43, 12.07], [0.53, 3.88, 12.07], [-0.0, 7.76, 13.41], [-2.18, 6.21, 13.41], [2.72, 3.1, 13.41], [0.53, 1.55, 13.41], [-0.0, 5.43, 14.75], [2.18, 3.88, 14.75], [-1.65, 5.43, 14.75], [0.53, 3.88, 14.75], [-0.0, 7.76, 16.1], [-2.18, 6.21, 16.1], [2.72, 3.1, 16.1], [0.53, 1.55, 16.1], [0.0, 5.43, 17.42], [2.18, 3.88, 17.42], [-1.64, 5.43, 17.45], [0.54, 3.88, 17.45], [-0.0, 7.76, 18.75], [-2.19, 6.21, 18.73], [2.72, 3.1, 18.8], [0.54, 1.55, 18.78], [-0.01, 5.42, 20.12], [2.18, 3.89, 20.15], [-1.64, 5.42, 20.13], [0.54, 3.9, 20.15], [-0.11, 7.68, 21.29], [-2.31, 6.37, 21.16], [2.73, 3.05, 21.46], [0.57, 1.59, 21.42], [-0.11, 0.61, 6.91], [-2.29, 4.05, 6.91], [2.76, 5.41, 6.73], [0.57, 8.56, 6.73], [0.0, 3.09, 7.99], [2.19, 6.23, 8.0], [-1.65, 3.11, 8.03], [0.54, 6.21, 8.03], [-0.0, 0.77, 9.4], [-2.19, 3.89, 9.4], [2.72, 5.44, 9.38], [0.53, 8.53, 9.38], [-0.0, 3.1, 10.72], [2.18, 6.21, 10.72], [-1.65, 3.1, 10.72], [0.53, 6.21, 10.72], [-0.0, 0.78, 12.07], [-2.18, 3.88, 12.07], [2.72, 5.43, 12.07], [0.53, 8.54, 12.07], [-0.0, 3.1, 13.41], [2.18, 6.21, 13.41], [-1.65, 3.1, 13.41], [0.53, 6.21, 13.41], [-0.0, 0.78, 14.75], [-2.18, 3.88, 14.75], [2.72, 5.43, 14.75], [0.53, 8.54, 14.75], [-0.0, 3.1, 16.1], [2.18, 6.21, 16.1], [-1.65, 3.1, 16.1], [0.53, 6.21, 16.1], [0.0, 0.78, 17.42], [-2.18, 3.88, 17.42], [2.72, 5.43, 17.44], [0.54, 8.54, 17.45], [-0.0, 3.1, 18.75], [2.18, 6.21, 18.73], [-1.65, 3.1, 18.8], [0.54, 6.21, 18.79], [0.01, 0.77, 20.14], [-2.18, 3.89, 20.16], [2.73, 5.42, 20.13], [0.54, 8.55, 20.15], [-0.08, 2.97, 21.27], [2.09, 6.38, 21.17], [-1.59, 3.06, 21.47], [0.58, 6.27, 21.4], [-1.55, 4.4, 44.47], [-1.54, 6.8, 43.35], [-3.75, 4.41, 43.37], [-1.54, 2.02, 43.35], [0.66, 4.41, 43.37], [0.64, 2.07, 41.74], [0.64, 6.73, 41.74], [0.63, 4.4, 40.23], [-1.54, 2.07, 40.2], [-3.72, 4.4, 40.23], [-1.54, 6.74, 40.2], [-1.55, 4.4, 38.62], [2.82, 4.4, 38.62], [-1.54, 6.73, 37.1], [-3.73, 4.4, 37.07], [-1.54, 2.07, 37.1], [0.64, 4.4, 37.07], [0.64, 2.07, 35.47], [0.64, 6.73, 35.47], [0.64, 4.4, 33.95], [-1.54, 2.07, 33.92], [-3.73, 4.4, 33.95], [-1.54, 6.73, 33.92], [-1.55, 4.4, 32.32], [2.82, 4.4, 32.32], [-1.54, 6.73, 30.8], [-3.73, 4.4, 30.77], [-1.54, 2.07, 30.8], [0.64, 4.4, 30.77], [0.64, 2.07, 29.17], [0.64, 6.73, 29.17], [0.64, 4.41, 27.67], [-1.53, 2.07, 27.62], [-3.73, 4.4, 27.67], [-1.56, 6.73, 27.62], [-1.55, 4.44, 26.06], [2.83, 4.43, 26.06], [-1.68, 6.79, 24.47], [-3.72, 4.34, 24.51], [-1.39, 2.13, 24.47], [0.64, 4.5, 24.54], [0.63, 6.76, 23.32]], "relaxed_positions_A": [[-0.11, 5.27, 6.91], [2.07, 4.05, 6.91], [-1.61, 5.41, 6.73], [0.57, 3.9, 6.73], [0.0, 7.75, 7.99], [-2.18, 6.23, 8.0], [2.72, 3.11, 8.03], [0.54, 1.55, 8.03], [-0.0, 5.43, 9.4], [2.18, 3.89, 9.4], [-1.65, 5.44, 9.38], [0.53, 3.88, 9.38], [-0.0, 7.76, 10.72], [-2.18, 6.21, 10.72], [2.72, 3.1, 10.72], [0.53, 1.55, 10.72], [-0.0, 5.43, 12.07], [2.18, 3.88, 12.07], [-1.65, 5.43, 12.07], [0.53, 3.88, 12.07], [-0.0, 7.76, 13.41], [-2.18, 6.21, 13.41], [2.72, 3.1, 13.41], [0.53, 1.55, 13.41], [-0.0, 5.43, 14.75], [2.18, 3.88, 14.75], [-1.65, 5.43, 14.75], [0.53, 3.88, 14.75], [-0.0, 7.76, 16.1], [-2.18, 6.21, 16.1], [2.72, 3.1, 16.1], [0.53, 1.55, 16.1], [0.0, 5.43, 17.44], [2.18, 3.88, 17.45], [-1.65, 5.43, 17.44], [0.53, 3.88, 17.44], [-0.0, 7.76, 18.79], [-2.19, 6.21, 18.76], [2.71, 3.11, 18.79], [0.53, 1.55, 18.77], [-0.01, 5.43, 20.15], [2.18, 3.89, 20.18], [-1.64, 5.42, 20.13], [0.54, 3.9, 20.15], [-0.08, 7.71, 21.39], [-2.3, 6.36, 21.22], [2.73, 3.06, 21.45], [0.57, 1.59, 21.4], [-0.11, 0.61, 6.91], [-2.29, 4.05, 6.91], [2.76, 5.41, 6.73], [0.57, 8.56, 6.73], [0.0, 3.09, 7.99], [2.19, 6.23, 8.0], [-1.65, 3.11, 8.03], [0.54, 6.21, 8.03], [-0.0, 0.77, 9.4], [-2.19, 3.89, 9.4], [2.72, 5.44, 9.38], [0.53, 8.53, 9.38], [-0.0, 3.1, 10.72], [2.18, 6.21, 10.72], [-1.65, 3.1, 10.72], [0.53, 6.21, 10.72], [-0.0, 0.78, 12.07], [-2.18, 3.88, 12.07], [2.72, 5.43, 12.07], [0.53, 8.54, 12.07], [-0.0, 3.1, 13.41], [2.18, 6.21, 13.41], [-1.65, 3.1, 13.41], [0.53, 6.21, 13.41], [-0.0, 0.78, 14.75], [-2.18, 3.88, 14.75], [2.72, 5.43, 14.75], [0.53, 8.54, 14.75], [-0.0, 3.1, 16.1], [2.18, 6.21, 16.1], [-1.65, 3.1, 16.1], [0.53, 6.21, 16.1], [0.0, 0.78, 17.44], [-2.19, 3.88, 17.45], [2.72, 5.43, 17.44], [0.53, 8.54, 17.45], [-0.0, 3.1, 18.78], [2.18, 6.21, 18.76], [-1.65, 3.11, 18.79], [0.53, 6.21, 18.78], [0.01, 0.77, 20.16], [-2.18, 3.89, 20.19], [2.72, 5.42, 20.13], [0.54, 8.55, 20.15], [-0.06, 2.99, 21.33], [2.1, 6.36, 21.23], [-1.59, 3.06, 21.46], [0.57, 6.27, 21.38], [-1.53, 4.4, 44.51], [-1.53, 6.8, 43.39], [-3.74, 4.41, 43.41], [-1.53, 2.02, 43.39], [0.68, 4.4, 43.41], [0.65, 2.07, 41.78], [0.65, 6.73, 41.78], [0.65, 4.4, 40.27], [-1.53, 2.06, 40.24], [-3.7, 4.4, 40.27], [-1.53, 6.74, 40.24], [-1.53, 4.4, 38.67], [2.84, 4.4, 38.67], [-1.53, 6.73, 37.14], [-3.71, 4.4, 37.11], [-1.53, 2.07, 37.14], [0.66, 4.4, 37.11], [0.65, 2.07, 35.52], [0.65, 6.73, 35.52], [0.66, 4.4, 33.99], [-1.53, 2.07, 33.96], [-3.71, 4.4, 33.99], [-1.53, 6.73, 33.96], [-1.53, 4.4, 32.37], [2.84, 4.4, 32.37], [-1.53, 6.73, 30.84], [-3.71, 4.4, 30.81], [-1.53, 2.07, 30.84], [0.66, 4.4, 30.81], [0.65, 2.07, 29.22], [0.65, 6.73, 29.22], [0.66, 4.41, 27.7], [-1.52, 2.07, 27.66], [-3.71, 4.39, 27.69], [-1.53, 6.73, 27.67], [-1.53, 4.42, 26.1], [2.85, 4.42, 26.09], [-1.64, 6.78, 24.56], [-3.71, 4.37, 24.51], [-1.4, 2.12, 24.56], [0.66, 4.48, 24.53], [0.65, 6.75, 23.32]], "largest_force_eV_per_A": 0.032}, "notes_on_the_results": {"warnings": ["The slab of YNiSb carries a field, by which its levels are put 0.15 eV higher at the interface than in its middle. The values are less sure for that.", "Alone, the slab of YNiSb has states deep in its gap, as a face that isn't fully reconstructed does. Its bare levels, the dipole and the work may therefore be far from a real surface's, and so may the line-up where the crystals hardly bond.", "The joined cell has next to no gap in r²SCAN, so the offsets depend on how the states there are filled."]}, "run_times": ["structure search with the learned potential PET-MAD and D3 (138 atoms): 298 s on 16 vCPUs (AMD EPYC).", "r²SCAN+rVV10 potentials and edges of a bulk crystal in our DFT code, 2 runs (3 to 4 atoms): 3 to 7 s each on 16 vCPUs (AMD EPYC, Intel Xeon).", "HSE06 band edges of a bulk crystal in our DFT code, 2 runs (3 to 4 atoms): 4 to 7 s each on 16 vCPUs (AMD EPYC).", "r²SCAN+rVV10 relaxation of a slab in our DFT code, 3 runs (42 to 138 atoms): 107 to 553 s each on 16 vCPUs (AMD EPYC, Intel Xeon).", "r²SCAN+rVV10 single point of a slab in our DFT code, 3 runs (42 to 138 atoms): 40 to 141 s each on 16 vCPUs (Intel Xeon)."]}